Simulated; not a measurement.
{"formula": "Ba5Bi2O10", "space_group": "Cc", "property": "surface energy and band edges", "of": {"face": "(1 1 1)", "terminations": ["BaO, with BaO at 0.27 Å and O at 0.42 Å beneath it as cut", "Bi, with Ba at 0.79 Å beneath it as cut"]}, "method": {"name": "r²SCAN on a slab", "program": "dft"}, "notes": ["The slab's two sides differ, so its energy and stress are their means, and any pair of numbers is in the order of the terminations.", "The slab is bare and stoichiometric. A learned potential (PET-OMat) chose its cut.", "The values leave out spin–orbit coupling.", "The remaining notes are on the crystal's structure and ground state.", "The gap in r²SCAN is typically 20 to 30% too narrow, by our tests."], "caution": "Some of these results are doubtful; see the notes after them.", "structure": {"cell": {"a": 6.254, "b": 10.869, "c": 18.474, "beta": 88.55}, "sites": [["Ba", "4a", 0, 0.0088, 0], ["Ba", "4a", 0.0223, 0.0145, 0.7442], ["Ba", "4a", 0.0226, 0.3175, 0.8951], ["Ba", "4a", 0.0475, 0.3409, 0.3507], ["Ba", "4a", 0.505, 0.1685, 0.6235], ["Bi", "4a", 0.0241, 0.3473, 0.7042], ["Bi", "4a", 0.4951, 0.1716, 0.0416], ["O", "4a", 0.0899, 0.4811, 0.2439], ["O", "4a", 0.182, 0.2136, 0.4779], ["O", "4a", 0.2532, 0.3829, 0.6112], ["O", "4a", 0.2119, 0.2353, 0.0032], ["O", "4a", 0.2562, 0.2541, 0.7586], ["O", "4a", 0.2699, 0.1843, 0.2745], ["O", "4a", 0.3157, 0.067, 0.1256], ["O", "4a", 0.4463, 0.4184, 0.3729], ["O", "4a", 0.5182, 0.0174, 0.9781], ["O", "4a", 0.4655, 0.3077, 0.132]], "relaxed_in": "r²SCAN", "starting_structure": "a guess, made by putting other elements into another crystal's structure, and relaxing or resizing it with learned potentials", "slab": {"atoms": 102, "thickness_A": 15.7, "surface_cell": {"a": 6.27, "b": 19.35, "gamma": 81.4}}}, "values": {"mean_surface_energy_J_per_m2": null, "ionisation_energy_eV": null, "electron_affinity_eV": null}, "ground_state": {"method": "r²SCAN", "program": "dft", "energy_above_hull_meV_per_atom": 5, "magnetic_order": "none"}, "notes_on_the_results": {"notes": ["As cut, the slab has an electric field inside, from a polar cut or from charge that passes between its sides, and it wasn't relaxed. Another termination of this face needn't have one. Such a field tilts a slab's levels, and makes its energy depend on its thickness. So its figures are unreliable, and none is given as a value.", "The cut breaks 13.3 Ba–O (2.59 to 3.34 Å) and 4.2 Bi–O (2.05 to 2.23 Å) bonds per nm², besides 1.7 Ba–O (3.47 to 3.48 Å) contacts, for the two new faces together.", "The remaining notes are on the crystal's structure and ground state.", "The crystal's relaxation moved far from the starting structure."], "on_the_method": {"known_error": "None applies, since it gives no value."}}, "run_times": {"this_property": ["The learned potential PET-OMat, first guess at the structure, which DFT may not use (34 atoms): 15 s on 4 vCPUs (Intel Xeon).", "The learned potential PET-OMat, screening and relaxations of candidate slabs, 5 runs: from 1.9 min (at most 128 atoms, 1 face) to 11 min (at most 128 atoms, 12 faces) on 16 vCPUs, summing to 21 min.", "r²SCAN relaxation in a fixed cell, 6 runs (cell with vacuum): from 44 s (68 atoms, 3 k-points, 7 steps) to 4.1 min (136 atoms, 6 k-points, 9 steps) on 16 vCPUs, summing to 9.1 min.", "r²SCAN single point, 25 runs: from 16 s (34 atoms, 40 k-points) to 13 min (136 atoms, 45 k-points, cell with vacuum) on 16 vCPUs, summing to 75 min.", "r²SCAN single point with band energies, 3 runs (8 k-points, cell with vacuum): from 2.9 min (102 atoms, bands at 11 k-points) to 3.8 min (136 atoms, bands at 17 k-points) on 16 vCPUs (AMD EPYC), summing to 9.6 min.", "r²SCAN single point with band energies, 2 runs (34 atoms, bands at 1 k-point): 29 s (12 k-points) and 34 s (16 k-points) on 4 vCPUs (AMD EPYC).", "HSE06 single point with band energies (34 atoms, 16 k-points, bands at 1 k-point): 57 s on 32 vCPUs (AMD EPYC).", "HSE06 single point, 2 runs (68 atoms, cell with vacuum): 56 s (2 k-points) and 2.5 min (4 k-points) on 16 vCPUs (AMD EPYC).", "Together these used 32 vCPU-hours.", "These runs were for 7 cuts of its faces together."]}}